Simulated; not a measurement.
{"material": "Fm-3m Ag(111) on P-1 Mg₂V₂O₇(010)", "family": "metals on semiconductors and insulators", "design": {"substrate": "Mg2V2O7", "film": "Ag", "fit": 1}, "method": "One abrupt interface between two stoichiometric slabs in vacuum, at 0 K, with the film strained to the substrate. Each crystal was relaxed beforehand in r²SCAN+rVV10 in VASP. The learned potential PET-MAD ranked its faces and endings, and with D3 chose the arrangement, and but for a ferromagnet set the film's thinning and inner displacements and each slab's far face, which DFT holds as they are. r²SCAN+rVV10 in our DFT code (PAW, 480 eV, dipole correction) relaxed up to 6 Å on each side of the interface, and the same atoms of each slab alone, for up to three pairs of endings. The values are those of the pair with the highest work of separation less what its two cuts cost in the potential. Band edges are those of the unstrained bulk crystals in HSE06, plus any spin–orbit shift from r²SCAN in VASP, lined up by the atoms' potentials in each slab's middle, and followed to the interface along any field there.", "check_against_measurements": {"summary": "The barriers were compared with published measurements on 249 pairs, whatever face was measured and with a pair's two barriers related by its measured gap, and were 0.45 eV off for electrons and 0.53 for holes (root mean square), with the largest misses on wide gaps. Their differences between two substrates under one metal beat predicting none, though for electrons only narrowly without the gaps of over 5 eV, but those between two metals on one substrate didn't: they were 0.44 eV off against 0.38, though 70% of those measured at 0.2 eV or more had the right sign. The works were compared with those of 62 pairs, mostly from liquid drops on ceramics or glass and then raised by 28% (the median by which the solid metals' calculated surface energies exceed their liquids' measured surface tensions), and were 0.76 J/m² too high on average, most of all on nitrides, SiC and diamond, and their differences were worse than predicting none (1.04 against 0.54 J/m²). The dipole is unchecked. Where two metals' barriers were calculated to differ by 0.65 eV or more, the measured difference was typically a third of that, so a ranking of metals is the calculation's, and may not hold in real contacts. The 25 electron barriers that were calculated at 0.6 eV or less, with 1.5 eV or more for holes, were 0.5 eV too low on average. About a fifth of the library was added after this comparison: most of its magnets, ordered alloys and semimetals, every crystal of over 24 atoms, and those with Pr, Nd or a noble gas. Eleven electron barriers with those metals, seven of them Cr's, were then 0.77 eV off, or 0.43 without Cr on BN, which was 2.2 eV too low. Three more were stopped unfinished.", "properties": {"electron barrier": {"bar": "missed, with an error in a change of substrate of 0.63 eV, against a bar of 0.40 and 1.31 for predicting no change", "least_change_taken_as_resolved": "0.65 eV"}, "hole barrier": {"bar": "missed, with an error in a change of substrate of 0.80 eV, against a bar of 0.40 and 1.71 for predicting no change", "least_change_taken_as_resolved": "0.8 eV"}}, "failed": {"a barrier's change between two metals on one substrate": "an error of 0.44 eV, against a bar of 0.40 and 0.38 for predicting no change", "work of separation": "an error in a change of 1.04 J/m², against a bar of 0.45 and 0.54 for predicting no change"}}, "warnings": ["Nothing tests whether the two crystals would react, or whether this interface could be grown. Other faces, endings or oxygen contents can give very different values."], "caution": "Some of these results are doubtful; see the notes after them.", "substrate": {"formula": "Mg2V2O7", "space_group": "P-1", "lattice_lengths_A": [4.923, 5.367, 10.513], "face": "(010)", "cells_in_the_ending": 1, "outer_planes_before_relaxing": "O₂, O at 0.4 Å, Mg₂VO at 0.9 Å, VO at 1.7 Å", "hse06_gap_eV": 4.22, "spin_orbit_coupling_included": false, "bare_ionisation_energy_eV": 8.69, "bare_electron_affinity_eV": 4.47}, "film": {"formula": "Ag", "space_group": "Fm-3m", "lattice_lengths_A": [4.083, 4.083, 4.083], "face": "(111)", "cells_in_the_ending": 1, "outer_planes_before_relaxing": "Ag, Ag at 2.4 Å", "bare_work_function_eV": 4.49}, "fit": "7 cells of Ag(111) on 1 of Mg₂V₂O₇(010), with [1-21] along [100], in 50.6 Å² and 123 atoms; the film is strained by +2.1% and −1.9% in the plane and +0.1% along its normal", "values": {"electron_barrier_eV": 0.51, "hole_barrier_eV": 3.71, "work_of_separation_J_per_m2": 0.53, "shortest_distance_across_A": 2.32, "interface_dipole_eV": -0.49}, "standard_errors": {"electron_barrier_eV": 0.2, "hole_barrier_eV": 0.2}, "definitions": {"electron_barrier_eV": "The substrate's conduction edge less the Fermi level.", "hole_barrier_eV": "The Fermi level less the substrate's valence edge.", "work_of_separation_J_per_m2": "The energy to part the interface into two relaxed slabs, with the film still strained.", "shortest_distance_across_A": "The shortest distance between an atom of the substrate and one of the film.", "interface_dipole_eV": "How far joining raises the film's levels against the substrate's, from where a common vacuum level puts them.", "standard_errors": "Rough allowances for tied endings, a field in a slab or charge in r²SCAN's bands. They aren't statistical, and leave out the method's own error."}, "search": ["the learned potential PET-MAD, with D3's dispersion, relaxed 32 placings, and has a work of separation of 0.66 J/m² for this one", "Mg₂V₂O₇ ends, before relaxing and in one cell of its face, in O₂, O at 0.4 Å, Mg₂VO at 0.9 Å, VO at 1.7 Å"], "other_endings": [], "bonding": "shortest distance across 2.32 Å (Ag–O, the film's atom first); contacts within 1.17 times their covalent radii and 0.7 Å of both atoms' shortest: Ag–O 2.0 per nm² at 2.32 Å, Ag–Mg 2.0 per nm² at 3.33 Å", "structure": {"cell_A": [[4.923, 0.0, 0.0], [2.231, 10.274, 0.0], [0.0, 0.0, 46.08]], "symbols": "O O O V Mg Mg O V O O O O O O V O Mg Mg V O O O O O O V Mg Mg O V O O O O O O V O Mg Mg V O O O O O O V Mg Mg O V O O O O O O V O Mg Mg V O O O O O O V Mg Mg O V O O O O O O V O Mg Mg V O O O Ag Ag Ag Ag Ag Ag Ag Ag Ag Ag Ag Ag Ag Ag Ag Ag Ag Ag Ag Ag Ag Ag Ag Ag Ag Ag Ag Ag Ag Ag Ag Ag Ag Ag Ag", "substrate_atoms": 88, "positions_from_the_learned_potential_A": [[3.65, 6.5, 7.11], [5.75, 4.54, 7.41], [2.11, 9.64, 7.56], [4.57, 5.52, 8.1], [2.21, 3.34, 8.15], [3.52, 8.28, 8.15], [3.28, 1.7, 7.81], [3.83, 0.29, 8.55], [5.24, 6.91, 9.02], [3.54, 4.53, 9.07], [4.72, 9.64, 9.1], [2.68, 8.09, 9.93], [1.53, 2.94, 9.95], [4.86, 0.7, 10.01], [6.22, 7.22, 10.46], [1.73, 5.77, 11.07], [3.81, 9.35, 11.03], [2.93, 4.21, 11.02], [0.68, 1.93, 11.0], [5.25, 8.04, 11.59], [4.23, 2.74, 11.72], [1.77, 0.92, 11.86], [4.11, 5.25, 12.34], [1.68, 3.43, 12.56], [2.95, 8.49, 12.73], [5.17, 4.23, 13.2], [3.01, 1.97, 13.24], [4.42, 7.11, 13.24], [4.21, 0.42, 13.36], [2.02, 9.24, 13.94], [5.87, 5.62, 14.09], [4.39, 3.26, 14.34], [5.59, 8.32, 14.45], [3.35, 6.91, 15.0], [2.32, 1.69, 15.12], [3.07, 9.61, 15.37], [2.0, 5.99, 15.51], [2.5, 4.54, 16.1], [4.52, 8.12, 16.21], [3.7, 2.98, 16.22], [1.53, 0.72, 16.25], [5.99, 6.74, 16.73], [5.03, 1.53, 16.9], [4.85, 9.97, 17.11], [4.88, 4.02, 17.51], [2.47, 2.19, 17.72], [3.74, 7.25, 17.89], [1.04, 2.99, 18.37], [3.79, 0.73, 18.4], [5.2, 5.87, 18.41], [2.31, 9.45, 18.52], [2.8, 8.0, 19.1], [1.73, 4.38, 19.25], [5.17, 2.02, 19.5], [6.37, 7.08, 19.61], [4.14, 5.67, 20.17], [3.1, 0.45, 20.28], [3.86, 8.37, 20.53], [2.78, 4.75, 20.68], [3.28, 3.3, 21.26], [5.3, 6.88, 21.38], [4.48, 1.74, 21.38], [4.55, 9.76, 21.41], [1.85, 5.51, 21.89], [0.92, 0.3, 22.1], [5.6, 8.75, 22.32], [0.81, 2.78, 22.8], [3.3, 1.01, 22.95], [4.46, 5.95, 23.03], [1.87, 1.73, 23.64], [6.8, 9.78, 23.58], [5.9, 4.63, 23.52], [3.02, 8.18, 23.62], [3.48, 6.72, 24.17], [2.6, 2.95, 24.72], [1.04, 0.72, 24.72], [2.13, 5.81, 24.71], [4.92, 4.32, 25.52], [6.15, 9.49, 25.57], [4.52, 7.06, 25.59], [3.6, 3.41, 26.12], [4.2, 2.03, 26.9], [6.13, 5.64, 26.44], [0.35, 0.39, 26.52], [5.18, 8.44, 26.49], [2.62, 4.35, 27.15], [3.95, 9.34, 27.23], [6.19, 7.45, 27.46], [4.95, 4.21, 38.97], [1.7, 4.19, 36.61], [0.95, 2.7, 34.27], [5.09, 4.12, 31.88], [1.84, 4.09, 29.5], [2.52, 2.74, 38.97], [4.2, 2.72, 36.61], [3.45, 1.23, 34.27], [2.66, 2.68, 31.89], [4.35, 2.61, 29.5], [4.82, 10.08, 38.97], [6.49, 10.06, 36.61], [5.75, 8.57, 34.27], [4.93, 10.01, 31.95], [6.6, 10.02, 29.65], [5.02, 1.27, 38.97], [1.77, 1.25, 36.61], [3.25, 10.03, 34.27], [5.14, 1.23, 31.94], [1.89, 1.18, 29.58], [4.89, 7.14, 38.97], [1.64, 7.12, 36.61], [5.81, 5.63, 34.27], [4.99, 7.07, 31.92], [1.76, 7.04, 29.66], [2.39, 8.61, 38.97], [4.06, 8.59, 36.61], [3.32, 7.1, 34.27], [2.5, 8.54, 31.95], [4.15, 8.54, 29.63], [2.46, 5.68, 38.97], [4.13, 5.65, 36.61], [3.38, 4.16, 34.27], [2.57, 5.59, 31.92], [4.27, 5.55, 29.58]], "relaxed_positions_A": [[3.65, 6.5, 7.11], [5.75, 4.54, 7.41], [2.11, 9.64, 7.56], [4.57, 5.52, 8.1], [2.21, 3.34, 8.15], [3.52, 8.28, 8.15], [3.28, 1.7, 7.81], [3.83, 0.29, 8.55], [5.24, 6.91, 9.02], [3.54, 4.53, 9.07], [4.72, 9.64, 9.1], [2.68, 8.09, 9.93], [1.53, 2.94, 9.95], [4.86, 0.7, 10.01], [6.22, 7.22, 10.46], [1.73, 5.77, 11.07], [3.81, 9.35, 11.03], [2.93, 4.21, 11.02], [0.68, 1.93, 11.0], [5.25, 8.04, 11.59], [4.23, 2.74, 11.72], [1.77, 0.92, 11.86], [4.11, 5.25, 12.34], [1.68, 3.43, 12.56], [2.95, 8.49, 12.73], [5.17, 4.23, 13.2], [3.01, 1.97, 13.24], [4.42, 7.11, 13.24], [4.21, 0.42, 13.36], [2.02, 9.24, 13.94], [5.87, 5.62, 14.09], [4.39, 3.26, 14.34], [5.59, 8.32, 14.45], [3.35, 6.91, 15.0], [2.32, 1.69, 15.12], [3.07, 9.61, 15.37], [2.0, 5.99, 15.51], [2.5, 4.54, 16.1], [4.52, 8.12, 16.21], [3.7, 2.98, 16.22], [1.53, 0.72, 16.25], [5.99, 6.74, 16.73], [5.03, 1.53, 16.9], [4.85, 9.97, 17.11], [4.88, 4.02, 17.51], [2.47, 2.19, 17.72], [3.74, 7.25, 17.89], [1.04, 2.99, 18.37], [3.79, 0.73, 18.4], [5.2, 5.87, 18.41], [2.31, 9.45, 18.52], [2.8, 8.0, 19.1], [1.73, 4.38, 19.25], [5.17, 2.02, 19.5], [6.37, 7.08, 19.61], [4.14, 5.67, 20.17], [3.1, 0.45, 20.28], [3.86, 8.37, 20.53], [2.78, 4.75, 20.68], [3.28, 3.3, 21.26], [5.3, 6.88, 21.38], [4.48, 1.74, 21.38], [4.55, 9.76, 21.41], [1.85, 5.51, 21.89], [0.9, 0.29, 22.07], [5.6, 8.72, 22.29], [0.79, 2.78, 22.76], [3.27, 0.94, 22.89], [4.46, 5.93, 23.0], [1.85, 1.72, 23.59], [6.8, 9.77, 23.57], [5.89, 4.61, 23.55], [3.03, 8.17, 23.56], [3.48, 6.71, 24.13], [2.61, 2.94, 24.65], [1.03, 0.71, 24.69], [2.13, 5.81, 24.69], [4.93, 4.33, 25.48], [6.16, 9.49, 25.54], [4.51, 7.06, 25.55], [3.6, 3.4, 26.06], [4.19, 2.03, 26.86], [6.14, 5.63, 26.44], [0.35, 0.39, 26.51], [5.17, 8.44, 26.44], [2.63, 4.33, 27.11], [3.96, 9.34, 27.22], [6.16, 7.46, 27.43], [4.94, 4.21, 38.96], [1.68, 4.19, 36.6], [0.94, 2.7, 34.26], [5.08, 4.12, 31.88], [1.84, 4.09, 29.5], [2.51, 2.74, 38.96], [4.18, 2.72, 36.6], [3.43, 1.23, 34.26], [2.65, 2.68, 31.89], [4.36, 2.6, 29.5], [4.8, 10.08, 38.96], [6.48, 10.06, 36.6], [5.73, 8.57, 34.26], [4.92, 10.01, 31.94], [6.61, 10.01, 29.65], [5.0, 1.27, 38.96], [1.75, 1.25, 36.6], [3.23, 10.04, 34.26], [5.13, 1.22, 31.93], [1.9, 1.17, 29.58], [4.87, 7.14, 38.96], [1.62, 7.12, 36.6], [5.79, 5.63, 34.26], [4.97, 7.07, 31.92], [1.77, 7.03, 29.65], [2.38, 8.61, 38.96], [4.05, 8.59, 36.6], [3.3, 7.1, 34.26], [2.48, 8.53, 31.94], [4.15, 8.54, 29.63], [2.44, 5.68, 38.96], [4.11, 5.65, 36.6], [3.37, 4.16, 34.26], [2.56, 5.59, 31.91], [4.27, 5.54, 29.59]], "largest_force_eV_per_A": 0.02}, "notes_on_the_results": {"known_limit": "Against measurements of liquid metals on crystals with a gap, this method's works of separation did worse than predicting no change. They are those of ideal, clean faces, and can be many times the measured ones, above all on diamond, SiC and nitrides. ", "warnings": ["The Fermi level has reached r²SCAN's own conduction band, whose carriers hold it back, so the barriers are less sure. The edges are read just behind the relaxed atoms."]}, "run_times": ["structure search with the learned potential PET-MAD and D3 (123 atoms): 312 s on 16 vCPUs (AMD EPYC).", "r²SCAN+rVV10 potentials and edges of a bulk crystal in our DFT code (22 atoms): 8 s on 16 vCPUs (AMD EPYC).", "HSE06 band edges of a bulk crystal in our DFT code (22 atoms): 21 s on 16 vCPUs (Intel Xeon).", "r²SCAN+rVV10 relaxation of a slab in our DFT code, 3 runs (35 to 123 atoms): 22 to 294 s each on 16 vCPUs (AMD EPYC, Intel Xeon).", "r²SCAN+rVV10 single point of a slab in our DFT code, 3 runs (35 to 123 atoms): 44 to 493 s each on 16 vCPUs (AMD EPYC, Intel Xeon)."]}